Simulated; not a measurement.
{"formula": "Bi8Ti4O21", "space_group": "C2", "property": "elastic stiffness", "method": {"name": "r²SCAN, from the stresses under small strains with the atoms relaxed, at 0 K", "program": "dft", "known_error": "In our tests of r²SCAN on semiconductors and insulators without moments, the bulk modulus was typically 6% from the measured one (167 crystals), and the shear modulus 4%, mostly too high (57)."}, "notes": ["The values leave out spin–orbit coupling.", "The remaining notes are on the crystal's structure and ground state.", "The gap in r²SCAN is typically 20 to 30% too narrow, by our tests."], "caution": "Some of these results are doubtful; see the notes after them.", "structure": {"cell": {"a": 59.196, "b": 5.489, "c": 5.446, "beta": 95.14}, "sites": [["Bi", "4c", 0.0369, 0, 0.0368], ["Bi", "4c", 0.0369, 0.5001, 0.535], ["Bi", "4c", 0.118, 0.4759, 0.5875], ["Bi", "4c", 0.1181, 0.9787, 0.1379], ["Bi", "4c", 0.1612, 0.4806, 0.13], ["Bi", "4c", 0.1613, 0.9791, 0.6786], ["Bi", "4c", 0.2117, 0.5643, 0.7088], ["Bi", "4c", 0.2481, 0.5048, 0.2457], ["Ti", "2a", 0, 0.545, 0], ["Ti", "2b", 0, 0.045, 0.5], ["Ti", "4c", 0.0711, 0.0503, 0.5717], ["Ti", "4c", 0.0711, 0.5501, 0.0669], ["Ti", "4c", 0.2095, 0.0574, 0.2053], ["O", "4c", 0.0051, 0.3325, 0.2596], ["O", "4c", 0.0051, 0.8326, 0.2504], ["O", "4c", 0.0326, 0.097, 0.6012], ["O", "4c", 0.0326, 0.5971, 0.9623], ["O", "4c", 0.0612, 0.3011, 0.2877], ["O", "4c", 0.0613, 0.8011, 0.3315], ["O", "4c", 0.0688, 0.3609, 0.7741], ["O", "4c", 0.0689, 0.8607, 0.8599], ["O", "4c", 0.1004, 0.0623, 0.5383], ["O", "4c", 0.1004, 0.558, 0.1579], ["O", "4c", 0.1395, 0.2545, 0.372], ["O", "4c", 0.1397, 0.2564, 0.8747], ["O", "4c", 0.1396, 0.7561, 0.3965], ["O", "4c", 0.1399, 0.7578, 0.8989], ["O", "4c", 0.1778, 0.5605, 0.7375], ["O", "4c", 0.1805, 0.0643, 0.1012], ["O", "4c", 0.2105, 0.8982, 0.5121], ["O", "4c", 0.2126, 0.3785, 0.3767], ["O", "4c", 0.2216, 0.7943, 0.0211], ["O", "4c", 0.223, 0.28, 0.9474], ["O", "4c", 0.2477, 0.599, 0.662]], "relaxed_in": "r²SCAN", "starting_structure": "a guess, made by putting other elements into another crystal's structure, and relaxing or resizing it with learned potentials"}, "values": {"bulk_modulus_GPa": null, "shear_modulus_GPa": null, "young_modulus_GPa": null, "poisson_ratio": null, "elastically_stable": null, "elastic_constants_GPa": null, "density_g_per_cm3": 8.29}, "ground_state": {"method": "r²SCAN", "program": "dft", "energy_above_hull_meV_per_atom": 5, "magnetic_order": "none"}, "notes_on_the_results": {"notes": ["A strain of about 1% moves atoms by up to 0.25 Å, too far for the stresses to be taken as linear in it, so there are no reliable elastic constants. The crystal is very soft along that motion, or unstable. Atoms of the site O2, counting that element's sites in the structure's order, move furthest, one of them roughly along [01−1], under the strain ε₂ = −1%, ε₄ = +1.5% (x along a and y in the plane of a and b).", "A linear fit to the stresses all the same gives, in GPa, C₁₁ = 114, C₁₂ = 42.6, C₁₃ = 59.1, C₂₂ = 145, C₂₃ = 22.3, C₃₃ = 183, C₄₄ = 49.7, C₅₅ = 63.4, C₆₆ = 55.8, C₁₅ = −12.2, C₂₅ = 3.9, C₃₅ = −0.5, C₄₆ = 0.5 (atoms relaxed under strains of about 1%, x along a and y in the plane of a and b). Hill's mean of those gives a bulk modulus of 75.7 GPa and a shear modulus of 52.9 GPa. These numbers may be far off, and don't count as results."]}, "run_times": {"this_property": ["r²SCAN relaxation in a fixed cell for the elastic constants, 8 runs (66 atoms, 49 k-points): from 4.5 min (9 steps) to 14 min (13 steps) on 16 vCPUs (AMD EPYC), summing to 73 min."]}}